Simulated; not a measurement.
{"formula": "PbAt4O12", "space_group": "P-1", "property": "orbital make-up of the electronic states", "method": {"name": "r²SCAN, with Löwdin's projections of the states", "program": "our DFT code", "known_error": "In our tests on 61 crystals, our DFT code and VASP agreed within 0.05 eV on a centre and 1 point on a share nine times in ten, but another choice of orbitals often changes a share by 10 to 60% of itself, and typically moves a centre by 0.1 eV, or by 0.3 for an early metal's d and 0.7 for a metal's p."}, "notes": ["Our DFT code projects the states on free atoms' orbitals, made orthogonal by Löwdin's method, and our own script averages over energy, so counts and shares are approximate.", "A shell's centre is the mean energy of the middle 80% of its filled states, over all its element's atoms, and its marks are the means around their 10% and 90% points. Its count includes its share of the bonds, so a formally empty shell has one too.", "What a shell has below the lowest energy that is counted, as in the 2s bands of N, O and F, is left out, so its count can be short.", "Energies are from the valence-band top, and states are counted down to −12 eV, or −17 for Pb 6s. A shell may have gaps between its marks, so its centre is a mean and needn't be a level. Weight in a distant band can pull a mark far out, and the centre too.", "The shares of the highest filled and the lowest empty state are means over any states that are degenerate with them. Those within 0.3 eV can differ, since a flatter band nearby can outweigh that state.", "The rest of the states lies in shells that aren't named, such as most elements' outer s, or in no orbital, as between the atoms.", "These states are calculated without spin–orbit coupling, which would split At 6p and Pb 6p.", "The remaining notes are on the crystal's structure and ground state.", "Nearly all the compounds of At from which the hull is built are copies of like elements' compounds, so a missing competing phase is likelier than usual.", "Spin–orbit coupling, left out unless a result names it, is strong in At. In our r²SCAN tests it raised four astatides' formation energies by 0.2 eV per At atom, lowered KAtF₄'s by as much, and narrowed the astatides' gaps by up to 0.9 eV.", "The gap in r²SCAN is typically 20 to 30% too narrow, by our tests.", "With spin–orbit coupling a gap in r²SCAN is usually too narrow, so it needn't be nearer the real one than the gap without."], "structure": {"cell": {"a": 5.295, "b": 5.909, "c": 8.63, "alpha": 89.62, "beta": 86.74, "gamma": 90.76}, "sites": [["Pb", "1a", 0, 0, 0], ["At", "2i", -0.0119, 0.2747, 0.6493], ["At", "2i", 0.5087, 0.2281, 0.2878], ["O", "2i", 0.1469, 0.2686, 0.851], ["O", "2i", 0.1741, 0.5701, 0.5996], ["O", "2i", 0.2093, 0.0409, 0.2115], ["O", "2i", 0.2608, 0.0945, 0.545], ["O", "2i", 0.3453, 0.5069, 0.2463], ["O", "2i", 0.3044, 0.7836, 0.9129]], "relaxed_in": "r²SCAN", "starting_structure": "a guess, made by putting other elements into another crystal's structure, with its cell estimated from like compounds, by learned potentials and a fit to DFT's volumes"}, "values": {"filled_shells": {"Pb 6s": {"electrons_per_atom": 0.9, "centre_eV": -7.18, "lower_mark_eV": -9.4, "upper_mark_eV": -4.1}, "Pb 6p": {"electrons_per_atom": 0.8, "centre_eV": -3.78, "lower_mark_eV": -5.8, "upper_mark_eV": -1.7}, "At 6p": {"electrons_per_atom": 2.0, "centre_eV": -4.85, "lower_mark_eV": -6.3, "upper_mark_eV": -2.3}, "O 2p": {"electrons_per_atom": 4.9, "centre_eV": -2.09, "lower_mark_eV": -5.3, "upper_mark_eV": -0.6}}, "shares_within_0.3_eV_of_the_valence_band_top_percent": {"O 2p": 86, "At 6p": 4, "the rest": 10}, "shares_within_0.3_eV_of_the_conduction_band_bottom_percent": {"O 2p": 40, "Pb 6s": 29, "At 6p": 20, "the rest": 11}, "shares_of_the_highest_filled_state_percent": {"O 2p": 85, "At 6p": 3, "the rest": 11}, "shares_of_the_lowest_empty_state_percent": {"O 2p": 38, "Pb 6s": 27, "At 6p": 24, "the rest": 11}}, "ground_state": {"method": "r²SCAN", "program": "our DFT code", "energy_above_hull_meV_per_atom": 72, "magnetic_order": "none"}, "run_times": {"this_property": ["Our DFT code, r²SCAN single point with density of states (17 atoms, 75 k-points, 770-point k-mesh for the density of states): 1.8 min on 16 vCPUs (Intel Xeon)."]}}